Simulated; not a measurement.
{"solid": "B", "about": "An element, for the thermochemistry of conductors' atomic layer deposition. It was relaxed from a database's structure, with no shaking. No other forms were searched, so this needn't be the lowest or the usual one.", "method": "Plane-wave PAW DFT, with no Hubbard U or spin–orbit coupling. rev-vdW-DF2 made the structures, and the other functionals are single points on those. Each energy had a search for lower electronic states, and is extrapolated to no smearing. optB88-vdW is close kin to rev-vdW-DF2, so their agreement shows little, and RPBE has no dispersion, which leaves layered and molecular crystals strained or unbound. Every functional's thermal terms come from rev-vdW-DF2's harmonic phonons (by phonopy), at a fixed volume, with no electronic, magnetic or configurational entropy. Melting, sublimation and other changes of phase are ignored.", "in_rev-vdW-DF2": {"space_group": "R-3m (166)", "volume_in_Å³_an_atom": 7.22, "shortest_distances_in_Å": {"B–B": 1.666}, "structure": {"cell": {"a_Å": 5.04, "b_Å": 5.04, "c_Å": 5.04, "alpha": 58.114, "beta": 58.114, "gamma": 58.114}, "fractional_positions": "B 0.0102 0.6539 0.0102; B 0.0102 0.0102 0.6539; B 0.6539 0.0102 0.0102; B 0.3461 0.9898 0.9898; B 0.9898 0.3461 0.9898; B 0.9898 0.9898 0.3461; B 0.2212 0.6307 0.2212; B 0.2212 0.2212 0.6307; B 0.6307 0.2212 0.2212; B 0.3693 0.7788 0.7788; B 0.7788 0.3693 0.7788; B 0.7788 0.7788 0.3693"}, "phonons": {"atoms_in_the_supercell": 156, "highest_in_cm⁻¹_with_no_LO–TO_splitting": 1175, "zero_point_energy_in_eV_an_atom": 0.13, "entropy_at_298_K_in_J/K_a_mole_of_formula_units": 5.6}}, "Kohn–Sham_gap_in_eV_on_the_k-mesh,_which_can_miss_the_band_edges_or_a_crossing": {"rev-vdW-DF2": 1.47, "r²SCAN+rVV10": 1.53, "optB88-vdW": 1.57, "RPBE": 1.43}, "relaxed_in_each_other_functional": {"r²SCAN+rVV10": {"volume_changes_by_percent": -0.2}, "optB88-vdW": {"volume_changes_by_percent": 0.4}, "RPBE": {"volume_changes_by_percent": 2.2}}, "run_times": ["rev-vdW-DF2 relaxation of a crystal (12 atoms): 8 s on 16 vCPUs (AMD EPYC).", "rev-vdW-DF2 single point, with a search for lower electronic states (12 atoms): 9 s on 16 vCPUs (AMD EPYC).", "r²SCAN+rVV10 single point, with a search for lower electronic states (12 atoms): 9 s on 16 vCPUs (AMD EPYC).", "optB88-vdW single point, with a search for lower electronic states (12 atoms): 10 s on 16 vCPUs (AMD EPYC).", "RPBE single point, with a search for lower electronic states (12 atoms): 8 s on 16 vCPUs (AMD EPYC).", "rev-vdW-DF2 forces for phonopy's finite displacements, in the DFT code (156 atoms): 1,307 s on 16 vCPUs (AMD EPYC).", "r²SCAN+rVV10 relaxation of a crystal (12 atoms): 8 s on 16 vCPUs (AMD EPYC).", "optB88-vdW relaxation of a crystal (12 atoms): 7 s on 16 vCPUs (AMD EPYC).", "RPBE relaxation of a crystal (12 atoms): 6 s on 16 vCPUs (AMD EPYC)."]}